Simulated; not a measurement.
{"property": "nucleation of a metal on a surface: a small cluster, flat against heaped", "metal": "Mo", "atoms": 3, "substrate": "bare Si₀.₅Ge₀.₅(100), with buckled dimers (p(2×2))", "series": ["Mo clusters on bare Si₀.₅Ge₀.₅(100), with buckled dimers (p(2×2)), by the number of atoms", "Clusters of 3 atoms on bare Si₀.₅Ge₀.₅(100), with buckled dimers (p(2×2)), by the metal", "Clusters of 3 Mo atoms, by the substrate"], "slab": "The slab was cut from the bulk crystal, with 7 atomic layers and an H-capped back. The lowest 2 layers and their H are held. Its cell has 72 atoms. The alloy is one random arrangement, with each layer half Ge and every dimer Si–Ge, whereas Ge gathers at a real face.", "method": "Plane-wave PAW DFT, with a dipole correction, a 2×2 k-mesh shifted off Γ and 0.03 eV of Gaussian smearing, from which the energies are extrapolated to none. r²SCAN+rVV10 (cutoff 510 eV) chose the structures. PBEsol (510 eV) and rev-vdW-DF2 (510 eV) relaxed those again wherever they give a value, with no wider search. All are on r²SCAN+rVV10's lattice. In the DFT code each final energy had a search for lower electronic states with collinear spins, which doesn't try every magnetic order. There is no spin–orbit, zero-point or thermal term, and no vibrations were calculated. The free atom is in each method's lowest state, which needn't be the real atom's.", "search": "The learned potentials PET-MAD-S v1.6.0 and PET-OMat-S v1.0.0 (with D3) and a third one relaxed 454 random, grown and altered starts, some of them as deep as the lone adatom, and any that split or came within 4.3 Å of its periodic image was dropped. r²SCAN+rVV10 at 450 eV on a 1×1 k-mesh shifted off Γ began to relax 25 of their low structures, and went on with 8, of which 6 had the full settings. A potential also chose some of the relaxations' steps, but every structure here ends on DFT's own forces (at most 0.06 eV/Å, or 0.08 in the other relaxed methods).", "definitions": "A cluster is heaped if an atom sits on top of others, or stands over 1.2 Å above one and clearly further from the slab, so an upright one counts. Any other is called flat, and can be tilted, puckered or even three-dimensional. Either may be a saddle. One under which a bond of the slab has parted counts apart, as reacted. Reactions, alloying and defects weren't searched for. But for their difference, the energies are of the lower of flat and heaped, and a positive binding is a gain.", "known_errors": "This method missed our own marks against measurements. In r²SCAN+rVV10, dimers' binding on metals had a median error of 47% (0.09 eV; always guessing the measured median gives 34%), too strong in 6 of 14, with the right sign in 10 of 11 changes over 0.1 eV. Lone atoms' binding, nearly all on metals, had a median error of 26% (0.53 eV; always guessing the measured median gives 15%), too strong in 21 of 26, with the right sign in 48 of 62 changes over 0.1 eV. Whether the flat cluster of six is the lower gave the observed wetting in 50 of 59 pairs, and wrongly said 'wets' in 9 and 'does not wet' in 0, while guessing that metals alone are wetted gets 50. No nitride, silica or passivated face was among these. A search of twice the effort from another seed, on 25 random pairs of this sort, ended over 0.1 eV lower for 8 of 129 structures and as much higher for 1 (by at most 1.2 eV, or 11% of that one's binding against free atoms). It found 6 forms that the first hadn't, and missed 3. With a denser mesh (and a metal one layer thicker) or a wider sheet, the binding per atom of 12 clusters of four against free atoms moved by at most 0.09 eV (2%). Heaped less flat moved by at most 0.11 eV (10% of its mean size), but for one case whose new search missed the lowest heap, by 2.0 eV.", "doubts": ["Some of these results are doubtful; see the notes after them."], "note": "Its flat form's atoms differ in height by 1.4 Å, so that form isn't a level layer.", "energies_eV": {"heaped less flat, for the whole cluster (positive if flat is lower)": {"r²SCAN+rVV10": -0.25, "PBEsol": -0.35, "rev-vdW-DF2": -0.45}, "binding per atom, against lone adatoms": {"r²SCAN+rVV10": 0.55, "rev-vdW-DF2": 0.77}, "binding of the last atom, against a lone adatom": {"r²SCAN+rVV10": 0.69, "rev-vdW-DF2": 1.28}, "energy per atom over the bulk metal": {"r²SCAN+rVV10": 1.59, "PBEsol": 1.5, "rev-vdW-DF2": 1.5}, "binding per atom, against free atoms": {"r²SCAN+rVV10": 4.4, "PBEsol": 5.62, "rev-vdW-DF2": 5.26}}, "agreement_on_the_sign": {"heaped less flat, for the whole cluster (positive if flat is lower)": "all 3 methods agree", "binding per atom, against lone adatoms": "all 2 methods agree"}, "reacted_over_the_lowest_intact_in_r²SCAN+rVV10_eV": -0.56, "structures_in_r²SCAN+rVV10": {"surface_cell_ang": [[11.07, 0.0], [0.0, 11.07]], "flat": {"shape": "planar", "raised_atoms": 0, "distances_between_neighbours_ang": [2.34, 2.4, 2.48], "each_atom's_nearest_in_the_slab_ang": ["Si 2.55, Si 2.60, Si 2.62, Si 2.72", "Si 2.59, Si 2.63, Si 2.66, Ge 2.68, Si 2.72", "Si 2.50, Ge 2.55, Si 2.58"], "heights_over_the_clean_slab's_highest_atom_but_H_ang": [-0.75, -0.79, 0.6], "largest_move_of_a_slab_atom_but_H_ang": 0.89, "bader_charge_e": 1.17, "atoms'_Hirshfeld_moments_muB": [0.0, 0.0, 0.0], "moment_of_the_cell_muB": 0.0, "highest_filled_and_lowest_empty_level_on_the_mesh_from_the_vacuum_eV": [-4.62, -4.19], "binding_within_the_cluster_lifted_off_and_frozen_eV": 3.57, "binding_of_that_frozen_cluster_to_the_slab_eV": 9.37, "distance_to_its_periodic_image_ang": 9.2, "atoms_from_its_middle_ang": ["Mo -0.50 -1.26 -0.43", "Mo 1.19 0.55 -0.48", "Mo -0.69 0.71 0.91"], "nearest_slab_atoms_ang": ["Si -0.15 2.90 -0.17", "Si 0.74 -3.43 0.04", "Ge -3.01 0.22 -0.02", "Si -1.15 1.12 -1.59", "Si 0.36 -0.38 -2.75", "Si 1.87 -1.84 -1.33", "Ge 3.51 -0.65 0.15"]}, "heaped": {"shape": "planar", "raised_atoms": 1, "distances_between_neighbours_ang": [2.23, 2.34, 2.9], "each_atom's_nearest_in_the_slab_ang": ["Si 2.50, Si 2.68, Ge 2.70, Si 2.71, Si 2.74", "Si 2.62, Ge 2.73", "Si 2.54, Si 2.54, Ge 2.62, Si 2.64, Si 2.65"], "heights_over_the_clean_slab's_highest_atom_but_H_ang": [-1.48, 0.63, -0.55], "largest_move_of_a_slab_atom_but_H_ang": 0.97, "bader_charge_e": 1.18, "atoms'_Hirshfeld_moments_muB": [0.0, 0.0, 0.1], "moment_of_the_cell_muB": 0.0, "highest_filled_and_lowest_empty_level_on_the_mesh_from_the_vacuum_eV": [-4.74, -4.36], "binding_within_the_cluster_lifted_off_and_frozen_eV": 3.96, "binding_of_that_frozen_cluster_to_the_slab_eV": 9.23, "distance_to_its_periodic_image_ang": 9.3, "atoms_from_its_middle_ang": ["Mo -0.82 -0.81 -1.01", "Mo -0.33 -0.28 1.10", "Mo 1.15 1.10 -0.08"], "nearest_slab_atoms_ang": ["Si 0.61 0.58 -2.52", "Si 0.12 3.41 0.22", "Si 0.79 -2.52 0.29", "Ge 3.54 0.06 0.24", "Si 1.88 -1.13 -1.29", "Si -1.12 1.88 -1.21", "Ge -2.42 -2.44 -2.46", "Ge -2.69 0.88 0.39", "Ge -0.94 -0.96 -3.89", "Ge -0.91 -3.84 -0.97", "Ge -3.86 -0.92 -1.03"]}, "reacted": {"shape": "planar", "distances_between_neighbours_ang": [2.36, 2.75, 2.83], "each_atom's_nearest_in_the_slab_ang": ["Si 2.52, Ge 2.58, Si 2.60, Si 2.65, Ge 2.69, Si 2.70", "Ge 2.45, Si 2.46, Ge 2.62, Si 2.70, Ge 2.70", "Si 2.44, Ge 2.53, Si 2.64, Si 2.71"], "heights_over_the_clean_slab's_highest_atom_but_H_ang": [-1.77, 0.42, 0.16], "slab_bonds_parted": {"Ge–Si": 1}, "largest_move_of_a_slab_atom_but_H_ang": 1.74, "bader_charge_e": 1.1, "atoms'_Hirshfeld_moments_muB": [-0.1, 0.5, -0.2], "moment_of_the_cell_muB": 0.0, "highest_filled_and_lowest_empty_level_on_the_mesh_from_the_vacuum_eV": [-4.61, -4.36], "distance_to_its_periodic_image_ang": 9.0, "atoms_from_its_middle_ang": ["Mo 0.92 0.36 -1.37", "Mo 0.07 -1.23 0.82", "Mo -0.98 0.87 0.56"], "nearest_slab_atoms_ang": ["Si -1.76 0.28 -1.68", "Ge -1.01 -3.33 0.17", "Si 2.46 -1.05 0.26", "Si -0.40 -1.06 -2.99", "Ge 1.46 1.06 1.20", "Ge 2.49 2.15 -2.35", "Si 0.50 2.81 -0.62", "Ge 0.96 -2.33 -1.38", "Si -2.51 -1.21 -0.01", "Ge 1.05 0.48 -4.11", "Ge 3.78 0.32 -1.13"]}}, "lone_adatom": {"binding_against_the_free_atom_eV": {"r²SCAN+rVV10": 3.85, "rev-vdW-DF2": 4.48}, "in_r²SCAN+rVV10": {"each_atom's_nearest_in_the_slab_ang": ["Si 2.41, Si 2.41, Ge 2.42, Ge 2.46, Si 2.51, Ge 2.60"], "heights_over_the_clean_slab's_highest_atom_but_H_ang": [-0.15], "largest_move_of_a_slab_atom_but_H_ang": 0.59, "bader_charge_e": 0.41, "atoms'_Hirshfeld_moments_muB": [1.0], "moment_of_the_cell_muB": 2.0, "highest_filled_and_lowest_empty_level_on_the_mesh_from_the_vacuum_eV": [-5.01, -4.46]}}, "free_atom's_unpaired_electrons": {"r²SCAN+rVV10": 6.0, "PBEsol": 6.0, "rev-vdW-DF2": 6.0, "HSE06+D3(BJ)": 6.0}, "bulk_metal_cohesive_energy_eV": {"r²SCAN+rVV10": 5.99, "PBEsol": 7.12, "rev-vdW-DF2": 6.76}, "clean_slab_in_r²SCAN+rVV10": {"band_edges_from_the_vacuum_on_a_2x2_mesh_through_Gamma_eV": [-5.27, -4.82]}, "other_runs": "Those of the lone adatom, the clean slab and the other references are in this pair's record of two atoms, and each smaller cluster's in its own.", "notes_on_the_results": {"doubts": ["Under the lone adatom, a slab atom over 4.5 Å away moved by 0.5 Å, so its energy may include a change of the surface itself.", "An atom of the flat cluster of 2 lies 0.6 Å below the slab's highest atom but H, and so in the surface or a hollow of it.", "Under the heaped cluster of 2, a slab atom over 4.5 Å away moved by 0.5 Å, so its energy may include a change of the surface itself.", "An atom of the heaped cluster of 2 lies 1.3 Å below the slab's highest atom but H, and so in the surface or a hollow of it.", "An atom of the flat cluster lies 0.8 Å below the slab's highest atom but H, and so in the surface or a hollow of it.", "Under the heaped cluster, a slab atom over 4.5 Å away moved by 1.0 Å, so its energy may include a change of the surface itself.", "An atom of the heaped cluster lies 1.5 Å below the slab's highest atom but H, and so in the surface or a hollow of it.", "With 1, 2 and 3 Mo a reacted structure lies lower in r²SCAN+rVV10, so the intact ones that the energies use are only metastable.", "The program questioned the state or energy of the lone adatom in HSE06+D3(BJ) (dispersion_reference_change), the heaped cluster of 2 in HSE06+D3(BJ) (dispersion_reference_change) and the clean slab in HSE06+D3(BJ) (dispersion_reference_change)."]}, "run_times": ["relaxations with a learned potential, and not DFT, 4 runs (75 atoms): 1 to 19 s each on one shared H100.", "search for a cluster's structures on the learned potential PET-MAD-S v1.6.0 (75 atoms): 667 s on 8 vCPUs (AMD EPYC).", "search for a cluster's structures on the learned potential PET-OMat-S v1.0.0 (75 atoms): 662 s on 8 vCPUs (AMD EPYC).", "r²SCAN+rVV10 points of a first look at a cluster, in the DFT code, 10 runs (75 atoms): 312 to 969 s each on 8 vCPUs (AMD EPYC, AMD EPYC 9755, Intel Xeon).", "r²SCAN+rVV10 points of a first look at a cluster (first steps chosen on PET-MAD-S v1.6.0, corrected to them), in the DFT code, 6 runs (75 atoms): 255 to 846 s each on 8 vCPUs (AMD EPYC, AMD EPYC 9755, Intel Xeon).", "r²SCAN+rVV10 points of a first look at a cluster (first steps chosen on PET-OMat-S v1.0.0, corrected to them), in the DFT code, 6 runs (75 atoms): 223 to 944 s each on 8 vCPUs (AMD EPYC, AMD EPYC 9755, Intel Xeon).", "r²SCAN+rVV10 points that relax a cluster (first steps chosen on PET-OMat-S v1.0.0, corrected to them), in the DFT code, 2 runs (75 atoms): 104 to 221 s each on 8 vCPUs (AMD EPYC, AMD EPYC 9755).", "r²SCAN+rVV10 points that relax a cluster, in the DFT code (75 atoms): 61 s on 8 vCPUs (AMD EPYC).", "r²SCAN+rVV10 points that relax a cluster (first steps chosen on PET-MAD-S v1.6.0, corrected to them), in the DFT code, 4 runs (75 atoms): 118 to 721 s each on 8 vCPUs (AMD EPYC, AMD EPYC 9755).", "r²SCAN+rVV10 points that relax a cluster, with the search for lower states (first steps chosen on PET-OMat-S v1.0.0, corrected to them), in the DFT code, 2 runs (75 atoms): 857 to 2,181 s each on 16 vCPUs (AMD EPYC, Intel Xeon).", "r²SCAN+rVV10 points that relax a cluster, with the search for lower states, in the DFT code (75 atoms): 394 s on 16 vCPUs (Intel Xeon 6975P-C).", "r²SCAN+rVV10 points that relax a cluster, with the search for lower states (first steps chosen on PET-MAD-S v1.6.0, corrected to them), in the DFT code, 2 runs (75 atoms): 591 to 906 s each on 16 vCPUs (AMD EPYC 9755, Intel Xeon).", "search for a cluster's structures at the lone adatom's depth, on the learned potential PET-MAD-S v1.6.0, 2 runs (75 atoms): 104 to 113 s each on 16 vCPUs (AMD EPYC).", "search for a cluster's structures at the lone adatom's depth, on the learned potential PET-OMat-S v1.0.0, 2 runs (75 atoms): 56 to 87 s each on 16 vCPUs (AMD EPYC, Intel Xeon).", "r²SCAN+rVV10 points of a first look at a cluster (first steps chosen on PET-MAD-S v1.6.0, corrected to them), in the DFT code, 2 runs (75 atoms): 27 to 28 s each on one H100.", "r²SCAN+rVV10 points of a first look at a cluster (first steps chosen on PET-OMat-S v1.0.0, corrected to them), in the DFT code (75 atoms): 30 s on one H100.", "r²SCAN+rVV10 points that relax a cluster (first steps chosen on PET-MAD-S v1.6.0, corrected to them), in the DFT code (75 atoms): 50 s on one H100.", "r²SCAN+rVV10 points that relax a cluster, with the search for lower states (first steps chosen on PET-MAD-S v1.6.0, corrected to them), in the DFT code (75 atoms): 50 s on one H100.", "PBEsol points that relax a cluster, with the search for lower states, in the DFT code (75 atoms): 143 s on 16 vCPUs (AMD EPYC).", "rev-vdW-DF2 points that relax a cluster, with the search for lower states, in the DFT code (75 atoms): 285 s on 16 vCPUs (AMD EPYC 9755).", "r²SCAN+rVV10 single points of a cluster lifted off its slab, with the search for lower states, in the DFT code, 2 runs (3 atoms): 148 to 218 s each on 8 vCPUs (AMD EPYC 9755).", "PBEsol points that relax a cluster, with the search for lower states (first steps chosen on PET-OMat-S v1.0.0, corrected to them), in the DFT code (75 atoms): 480 s on 16 vCPUs (Intel Xeon).", "rev-vdW-DF2 points that relax a cluster, with the search for lower states (first steps chosen on PET-OMat-S v1.0.0, corrected to them), in the DFT code (75 atoms): 266 s on 16 vCPUs (AMD EPYC).", "r²SCAN+rVV10 points that relax a cluster, with the search for lower states, in the DFT code (75 atoms): 41 s on one H100."]}